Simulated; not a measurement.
{"formula": "Zr6VIr5", "space_group": "Cmmm", "property": "orbital make-up of the electronic states", "method": {"name": "r²SCAN, with Löwdin's projections of the states", "program": "our DFT code", "known_error": "In our tests on 61 crystals, our DFT code and VASP agreed within 0.05 eV on a centre and 1 point on a share nine times in ten, but another choice of orbitals often changes a share by 10 to 60% of itself, and typically moves a centre by 0.1 eV, or by 0.3 for an early metal's d and 0.7 for a metal's p."}, "notes": ["Our DFT code projects the states on free atoms' orbitals, made orthogonal by Löwdin's method, and our own script averages over energy, so counts and shares are approximate.", "A shell's centre is the mean energy of the middle 80% of its filled states, over all its element's atoms, and its marks are the means around their 10% and 90% points. Its count includes its share of the bonds, so a formally empty shell has one too.", "Energies are from the Fermi level, and states are counted down to −12 eV, or −17 for Zr 4d and V 3d. A shell may have gaps between its marks, so its centre is a mean and needn't be a level. Weight in a distant band can pull a mark far out, and the centre too.", "Densities of states are of both spins, and are converged to about 5%, except beside narrow peaks and in dips. Those at the Fermi level are averaged over about 0.1 eV, so beside a steep edge they take in its tail.", "The rest of the states lies in shells that aren't named, such as most elements' outer s, or in no orbital, as between the atoms. Most metals' empty p shells aren't projected on, so their neighbours' counts and shares take in part of that weight.", "These states are calculated without spin–orbit coupling, which would split Ir 5d."], "caution": "The crystal's structure or ground state is in some doubt; see the notes after the results.", "structure": {"cell": {"a": 4.601, "b": 13.806, "c": 6.702}, "sites": [["Zr", "4k", 0, 0, 0.2489], ["Zr", "8n", 0, 0.3338, 0.2497], ["V", "2b", 0.5, 0, 0], ["Ir", "2c", 0.5, 0, 0.5], ["Ir", "4i", 0, 0.1663, 0], ["Ir", "4j", 0, 0.1686, 0.5]], "relaxed_in": "r²SCAN", "starting_structure": "a guess, made by putting other elements into a known structure and scaling its cell"}, "values": {"filled_shells": {"Zr 4d": {"electrons_per_atom": 3.0, "centre_eV": -3.1, "lower_mark_eV": -5.3, "upper_mark_eV": -0.6}, "V 3d": {"electrons_per_atom": 4.1, "centre_eV": -1.05, "lower_mark_eV": -3.3, "upper_mark_eV": -0.2}, "Ir 5d": {"electrons_per_atom": 8.0, "centre_eV": -3.53, "lower_mark_eV": -4.9, "upper_mark_eV": -1.8}}, "states_at_the_fermi_level_per_eV_per_atom": 0.6, "mean_states_per_eV_per_atom_in_ranges_from_the_fermi_level": {"−1.5 to 0 eV": 0.66, "−0.3 to 0 eV": 0.67, "0 to 0.3 eV": 0.65, "0 to 1.5 eV": 1.07}, "shares_at_the_fermi_level_percent": {"Zr 4d": 37, "Ir 5d": 35, "V 3d": 14, "the rest": 14}, "states_at_the_fermi_level_per_eV_per_atom_of_its_element": {"Zr 4d": 0.44, "V 3d": 1.02, "Ir 5d": 0.51}}, "ground_state": {"method": "r²SCAN", "program": "our DFT code", "energy_above_hull_meV_per_atom": 105, "magnetic_order": "antiferromagnetic"}, "notes_on_the_results": {"notes": ["Within 1.5 eV of the Fermi level the density of states, per eV and atom and averaged over about 0.1 eV, is highest (1.35) at +1.15 eV. Within 1.5 eV of the Fermi level it is lowest (0.52) at −1.25 eV.", "The remaining notes are on the crystal's structure and ground state.", "DFT often gives a metal weak moments that the real one lacks, so this one's may not be real."]}, "run_times": {"this_property": ["Our DFT code, r²SCAN single point with density of states, 2 runs (24 atoms, 700-point k-mesh for the density of states, spin-polarised): 2.8 min (144 k-points) and 5.3 min (384 k-points) on 16 vCPUs (Intel Xeon)."]}}